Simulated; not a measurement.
{"series": "Reactions of Ni(acac)2 in the gas: abstraction at C–H", "what_changes": "the other molecule", "about": "These values are gathered from the members' own records, and the series may have further members that aren't given here. A pair of members is compared in the methods that have both. The methods disagree on it if two put it in opposite orders, each by more than any stated margin, and it's otherwise too close to tell if one is within that margin. Signs are counted likewise. A percentage is null where the mean size is within the margin. Agreement between methods doesn't show that they're right.", "quantities": [{"quantity": "the reaction's enthalpy at 298 K, in kJ/mol", "methods_and_checks": ["Single points in def2-TZVPD in PySCF, on ωB97X-D3(BJ) structures (or in a few cases ωB97X-V's) that the learned potential OrbMol-v2 proposed, with harmonic thermal terms. Each is one reaction of free molecules in the gas, which was listed by rule, and the pair may react faster in another way. Against measurements on small molecules, ωB97M-V missed three of our five marks. Its reaction enthalpies are off by 7 kJ/mol on average (8%) in 27 cases with no transition metal, which passed, and by 20 (24%) in 14 with one, which missed. Its 16 rates of abstraction are off threefold on average, which passed. Its 12 other rates are off twentyfold, and their changes between like cases by 106%, which missed. The worst are its only two of transition metals: Ti(NMe2)4 with NH3 is ten million times too slow, for no known reason, and Fe(CO)4 with H2, which changes spin, 20,000 times too fast. Its 20 activation energies are off by 7 kJ/mol (42%), which missed. In that order CCSD(T), which lacks that Ti case, is off by 6%, 16%, elevenfold, eightfold and 21%. Four more cases have no calculated rate. Nearly all the rates are of silanes and germanes, and none is of Mo, W, Ru, Rh or Ir, nor of an exchange between centres, a silylation, an addition to an oxo or a transfer of O."], "members": [{"member": "Ni(acac)2 + CH3 → Ni(CH3C(O)CHC(CH2)O)(acac) + CH4 (acac is acetylacetonate, C5H7O2) (Ni(acac)2 as a triplet) (Ni(CH3C(O)CHC(CH2)O)(acac) as a quartet)", "note": "Its own record has doubts.", "ωB97M-V": -44.8, "PW6B95-D3(BJ)": -53.2, "PBE0-D3(BJ)": -48.2, "r²SCAN-D4": -50.5}, {"member": "Ni(acac)2 + Cl → Ni(CH3C(O)CHC(CH2)O)(acac) + HCl (acac is acetylacetonate, C5H7O2) (Ni(acac)2 as a triplet) (Ni(CH3C(O)CHC(CH2)O)(acac) as a quartet)", "note": "Its own record has doubts.", "ωB97M-V": -37.3, "PW6B95-D3(BJ)": -42.7, "PBE0-D3(BJ)": -44.8, "r²SCAN-D4": -58.6}, {"member": "Ni(acac)2 + H → Ni(CH3C(O)CHC(CH2)O)(acac) + H2 (acac is acetylacetonate, C5H7O2) (Ni(acac)2 as a triplet) (Ni(CH3C(O)CHC(CH2)O)(acac) as a quartet)", "note": "Its own record has doubts.", "ωB97M-V": -37.2, "PW6B95-D3(BJ)": -45.0, "PBE0-D3(BJ)": -37.1, "r²SCAN-D4": -59.3}, {"member": "Ni(acac)2 + NH2 → Ni(CH3C(O)CHC(CH2)O)(acac) + NH3 (acac is acetylacetonate, C5H7O2) (Ni(acac)2 as a triplet) (Ni(CH3C(O)CHC(CH2)O)(acac) as a quartet)", "note": "Its own record has doubts.", "ωB97M-V": -53.2, "PW6B95-D3(BJ)": -58.3, "PBE0-D3(BJ)": -56.7, "r²SCAN-D4": -60.6}, {"member": "Ni(acac)2 + O → Ni(CH3C(O)CHC(CH2)O)(acac) + OH (acac is acetylacetonate, C5H7O2) (Ni(acac)2 as a triplet) (O as a triplet) (Ni(CH3C(O)CHC(CH2)O)(acac) as a quartet)", "note": "Its own record has doubts.", "ωB97M-V": -35.8, "PW6B95-D3(BJ)": -40.0, "PBE0-D3(BJ)": -44.7, "r²SCAN-D4": -65.4}, {"member": "Ni(acac)2 + OH → Ni(CH3C(O)CHC(CH2)O)(acac) + H2O (acac is acetylacetonate, C5H7O2) (Ni(acac)2 as a triplet) (Ni(CH3C(O)CHC(CH2)O)(acac) as a quartet)", "note": "Its own record has doubts.", "ωB97M-V": -95.7, "PW6B95-D3(BJ)": -100.4, "PBE0-D3(BJ)": -100.0, "r²SCAN-D4": -108.9}], "agreement": {"margin": 4.0, "all methods": {"on_each_member's_sign": {"agree": 6, "disagree": 0}, "on_each_pair's_order": {"agree": 6, "disagree": 5, "too_close_to_tell": 4}}, "PW6B95-D3(BJ) against ωB97M-V": {"on_each_member's_sign": {"agree": 6, "disagree": 0}, "on_each_pair's_order": {"agree": 12, "disagree": 0, "too_close_to_tell": 3}, "mean_difference": -5.93, "mean_absolute_difference_as_percent_of_the_mean_size": 11.7, "mean_absolute_difference_in_changes_between_members_as_percent_of_their_mean_size": 8.6}, "PBE0-D3(BJ) against ωB97M-V": {"on_each_member's_sign": {"agree": 6, "disagree": 0}, "on_each_pair's_order": {"agree": 10, "disagree": 0, "too_close_to_tell": 5}, "mean_difference": -4.58, "mean_absolute_difference_as_percent_of_the_mean_size": 9.1, "mean_absolute_difference_in_changes_between_members_as_percent_of_their_mean_size": 16.4}, "r²SCAN-D4 against ωB97M-V": {"on_each_member's_sign": {"agree": 6, "disagree": 0}, "on_each_pair's_order": {"agree": 6, "disagree": 4, "too_close_to_tell": 5}, "mean_difference": -16.6, "mean_absolute_difference_as_percent_of_the_mean_size": 32.7, "mean_absolute_difference_in_changes_between_members_as_percent_of_their_mean_size": 48.4}}}, {"quantity": "the enthalpy of the fastest path's highest saddle over the free reactants at 298 K, in kJ/mol", "methods_and_checks": ["Single points in def2-TZVPD in PySCF, on ωB97X-D3(BJ) structures (or in a few cases ωB97X-V's) that the learned potential OrbMol-v2 proposed, with harmonic thermal terms. Each is one reaction of free molecules in the gas, which was listed by rule, and the pair may react faster in another way. Against measurements on small molecules, ωB97M-V missed three of our five marks. Its reaction enthalpies are off by 7 kJ/mol on average (8%) in 27 cases with no transition metal, which passed, and by 20 (24%) in 14 with one, which missed. Its 16 rates of abstraction are off threefold on average, which passed. Its 12 other rates are off twentyfold, and their changes between like cases by 106%, which missed. The worst are its only two of transition metals: Ti(NMe2)4 with NH3 is ten million times too slow, for no known reason, and Fe(CO)4 with H2, which changes spin, 20,000 times too fast. Its 20 activation energies are off by 7 kJ/mol (42%), which missed. In that order CCSD(T), which lacks that Ti case, is off by 6%, 16%, elevenfold, eightfold and 21%. Four more cases have no calculated rate. Nearly all the rates are of silanes and germanes, and none is of Mo, W, Ru, Rh or Ir, nor of an exchange between centres, a silylation, an addition to an oxo or a transfer of O."], "members": [{"member": "Ni(acac)2 + CH3 → Ni(CH3C(O)CHC(CH2)O)(acac) + CH4 (acac is acetylacetonate, C5H7O2) (Ni(acac)2 as a triplet) (Ni(CH3C(O)CHC(CH2)O)(acac) as a quartet)", "note": "Its own record has doubts.", "ωB97M-V": 39.4, "PW6B95-D3(BJ)": 28.2, "PBE0-D3(BJ)": 22.6, "r²SCAN-D4": 21.4}, {"member": "Ni(acac)2 + Cl → Ni(CH3C(O)CHC(CH2)O)(acac) + HCl (acac is acetylacetonate, C5H7O2) (Ni(acac)2 as a triplet) (Ni(CH3C(O)CHC(CH2)O)(acac) as a quartet)", "note": "Its own record has doubts.", "ωB97M-V": -11.2, "PW6B95-D3(BJ)": -28.1, "PBE0-D3(BJ)": -38.1, "r²SCAN-D4": -56.2}, {"member": "Ni(acac)2 + H → Ni(CH3C(O)CHC(CH2)O)(acac) + H2 (acac is acetylacetonate, C5H7O2) (Ni(acac)2 as a triplet) (Ni(CH3C(O)CHC(CH2)O)(acac) as a quartet)", "note": "Its own record has doubts.", "ωB97M-V": 29.0, "PW6B95-D3(BJ)": 18.4, "PBE0-D3(BJ)": 14.1, "r²SCAN-D4": -3.9}, {"member": "Ni(acac)2 + NH2 → Ni(CH3C(O)CHC(CH2)O)(acac) + NH3 (acac is acetylacetonate, C5H7O2) (Ni(acac)2 as a triplet) (Ni(CH3C(O)CHC(CH2)O)(acac) as a quartet)", "note": "Its own record has doubts.", "ωB97M-V": 26.3, "PW6B95-D3(BJ)": 18.1, "PBE0-D3(BJ)": 9.5, "r²SCAN-D4": 0.5}, {"member": "Ni(acac)2 + O → Ni(CH3C(O)CHC(CH2)O)(acac) + OH (acac is acetylacetonate, C5H7O2) (Ni(acac)2 as a triplet) (O as a triplet) (Ni(CH3C(O)CHC(CH2)O)(acac) as a quartet)", "note": "Its own record has doubts.", "ωB97M-V": 18.5, "PW6B95-D3(BJ)": 6.2, "PBE0-D3(BJ)": -2.6, "r²SCAN-D4": -27.3}, {"member": "Ni(acac)2 + OH → Ni(CH3C(O)CHC(CH2)O)(acac) + H2O (acac is acetylacetonate, C5H7O2) (Ni(acac)2 as a triplet) (Ni(CH3C(O)CHC(CH2)O)(acac) as a quartet)", "note": "Its own record has doubts.", "ωB97M-V": -7.9, "PW6B95-D3(BJ)": -1.1, "PBE0-D3(BJ)": -7.0, "r²SCAN-D4": -28.7}], "agreement": {"margin": 4.0, "all methods": {"on_each_member's_sign": {"agree": 2, "disagree": 1, "too_close_to_tell": 3}, "on_each_pair's_order": {"agree": 12, "disagree": 1, "too_close_to_tell": 2}}, "PW6B95-D3(BJ) against ωB97M-V": {"on_each_member's_sign": {"agree": 5, "disagree": 0, "too_close_to_tell": 1}, "on_each_pair's_order": {"agree": 13, "disagree": 0, "too_close_to_tell": 2}, "mean_difference": -8.73, "mean_absolute_difference_as_percent_of_the_mean_size": 49.9, "mean_absolute_difference_in_changes_between_members_as_percent_of_their_mean_size": 35.4}, "PBE0-D3(BJ) against ωB97M-V": {"on_each_member's_sign": {"agree": 5, "disagree": 0, "too_close_to_tell": 1}, "on_each_pair's_order": {"agree": 13, "disagree": 0, "too_close_to_tell": 2}, "mean_difference": -15.9, "mean_absolute_difference_as_percent_of_the_mean_size": 73.6, "mean_absolute_difference_in_changes_between_members_as_percent_of_their_mean_size": 42.4}, "r²SCAN-D4 against ωB97M-V": {"on_each_member's_sign": {"agree": 3, "disagree": 1, "too_close_to_tell": 2}, "on_each_pair's_order": {"agree": 12, "disagree": 0, "too_close_to_tell": 3}, "mean_difference": -31.4, "mean_absolute_difference_as_percent_of_the_mean_size": 142.3, "mean_absolute_difference_in_changes_between_members_as_percent_of_their_mean_size": 58.9}}}]}